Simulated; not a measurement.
{"property": "nucleation of a metal on a surface: a small cluster, flat against heaped", "metal": "Fe", "atoms": 5, "substrate": "bare AlN(10-10)", "series": ["Fe clusters on bare AlN(10-10), by the number of atoms", "Clusters of 5 atoms on bare AlN(10-10), by the metal", "Clusters of 5 Fe atoms, by the substrate"], "slab": "The slab was cut from the bulk crystal, with 4 bilayers and a bare, relaxed back. The lowest 2 are held. Its cell has 96 atoms.", "method": "Plane-wave PAW DFT, with a dipole correction, a 2×2 k-mesh and 0.03 eV of Gaussian smearing, from which the energies are extrapolated to none. r²SCAN+rVV10 (cutoff 510 eV) chose the structures. PBEsol (510 eV) and rev-vdW-DF2 (510 eV) relaxed those again wherever they give a value, with no wider search. All are on r²SCAN+rVV10's lattice. In the DFT code each final energy had a search for lower electronic states with collinear spins, which doesn't try every magnetic order. There is no spin–orbit, zero-point or thermal term, and no vibrations were calculated. The free atom is in each method's lowest state, which needn't be the real atom's.", "search": "The learned potentials PET-MAD-S v1.6.0 and PET-OMat-S v1.0.0 (with D3) and a third one relaxed 470 random, grown and altered starts, and any that split or came within 4.3 Å of its periodic image was dropped. r²SCAN+rVV10 at 450 eV on a 1×1 k-mesh shifted off Γ began to relax 21 of their low structures, and went on with 8, of which 2 had the full settings. A potential also chose some of the relaxations' steps, but every structure here ends on DFT's own forces (at most 0.06 eV/Å, or 0.08 in the other relaxed methods). In PBEsol and rev-vdW-DF2 the lone adatom is a lower one, at another site or spin than the one that is printed, from a separate search for its diffusion in the same cell. The clusters had no such search, so that is left out of the agreement on the binding's sign.", "definitions": "A cluster is heaped if an atom sits on top of others, or stands over 1.2 Å above one and clearly further from the slab, so an upright one counts. Any other is called flat, and can be tilted, puckered or even three-dimensional. Either may be a saddle. One under which a bond of the slab has parted counts apart, as reacted. Reactions, alloying and defects weren't searched for. But for their difference, the energies are of the lower of flat and heaped, and a positive binding is a gain.", "known_errors": "This method missed our own marks against measurements. In r²SCAN+rVV10, dimers' binding on metals had a median error of 47% (0.09 eV; always guessing the measured median gives 34%), too strong in 6 of 14, with the right sign in 10 of 11 changes over 0.1 eV. Lone atoms' binding, nearly all on metals, had a median error of 26% (0.53 eV; always guessing the measured median gives 15%), too strong in 21 of 26, with the right sign in 48 of 62 changes over 0.1 eV. Whether the flat cluster of six is the lower gave the observed wetting in 50 of 59 pairs, and wrongly said 'wets' in 9 and 'does not wet' in 0, while guessing that metals alone are wetted gets 50. No nitride, silica or passivated face was among these. A search of twice the effort from another seed, on 25 random pairs of this sort, ended over 0.1 eV lower for 8 of 129 structures and as much higher for 1 (by at most 1.2 eV, or 11% of that one's binding against free atoms). It found 6 forms that the first hadn't, and missed 3. With a denser mesh (and a metal one layer thicker) or a wider sheet, the binding per atom of 12 clusters of four against free atoms moved by at most 0.09 eV (2%). Heaped less flat moved by at most 0.11 eV (10% of its mean size), but for one case whose new search missed the lowest heap, by 2.0 eV.", "doubts": ["Some of these results are doubtful; see the notes after them."], "energies_eV": {"heaped less flat, for the whole cluster (positive if flat is lower)": {"r²SCAN+rVV10": 0.77, "PBEsol": 0.57, "rev-vdW-DF2": 0.59}, "binding per atom, against lone adatoms": {"r²SCAN+rVV10": 0.82, "PBEsol": 1.21, "rev-vdW-DF2": 1.14}, "binding of the last atom, against a lone adatom": {"r²SCAN+rVV10": 1.35, "PBEsol": 1.81, "rev-vdW-DF2": 1.79}, "energy per atom over the bulk metal": {"r²SCAN+rVV10": 1.34, "PBEsol": 1.49, "rev-vdW-DF2": 1.35}, "binding per atom, against free atoms": {"r²SCAN+rVV10": 3.55, "PBEsol": 4.16, "rev-vdW-DF2": 3.68}, "binding against two clusters, of 3 and 2 atoms": {"r²SCAN+rVV10": 1.7, "PBEsol": 1.96, "rev-vdW-DF2": 1.7}}, "agreement_on_the_sign": {"heaped less flat, for the whole cluster (positive if flat is lower)": "all 3 methods agree"}, "structures_in_r²SCAN+rVV10": {"surface_cell_ang": [[10.56, 0.0], [-4.69, 8.77]], "flat": {"shape": "three-dimensional", "raised_atoms": 0, "distances_between_neighbours_ang": [2.3, 2.37, 2.42, 2.42, 2.43, 2.43], "each_atom's_nearest_in_the_slab_ang": ["N 1.99", "Al 2.80, Al 2.80", "N 1.91", "N 1.91", "N 1.99"], "heights_over_the_clean_slab's_highest_atom_but_H_ang": [1.66, 2.45, 1.82, 1.82, 1.66], "largest_move_of_a_slab_atom_but_H_ang": 0.32, "bader_charge_e": 0.32, "atoms'_Hirshfeld_moments_muB": [3.1, 3.2, 3.4, 3.4, 3.1], "moment_of_the_cell_muB": 16.0, "highest_filled_and_lowest_empty_level_on_the_mesh_from_the_vacuum_eV": [-4.02, -3.6], "binding_within_the_cluster_lifted_off_and_frozen_eV": 7.92, "binding_of_that_frozen_cluster_to_the_slab_eV": 9.81, "distance_to_its_periodic_image_ang": 6.0, "atoms_from_its_middle_ang": ["Fe -0.11 -2.31 -0.22", "Fe 0.01 -0.02 0.57", "Fe -1.96 1.23 -0.06", "Fe 0.07 2.31 -0.06", "Fe 1.98 -1.20 -0.22"], "nearest_slab_atoms_ang": ["N 0.50 2.35 -1.92", "N -2.24 0.89 -1.92", "N 2.84 -2.06 -1.81", "N 0.13 -3.50 -1.81", "Al -1.29 -0.75 -1.81", "Al 1.34 0.65 -1.81", "Al 1.19 -2.22 -2.72", "Al -1.15 2.15 -2.76", "Al -1.55 -3.70 -2.64", "Al 3.94 -0.77 -2.64", "N 0.30 -0.56 -2.82", "Al 1.62 3.62 -2.67", "Al -3.91 0.67 -2.67"]}, "heaped": {"shape": "three-dimensional", "raised_atoms": 1, "distances_between_neighbours_ang": [2.32, 2.34, 2.35, 2.37, 2.39, 2.4, 2.48], "each_atom's_nearest_in_the_slab_ang": ["N 2.04, N 2.04", "Al 2.73, Al 2.74", "N 1.89", "N 1.89", "N 4.18"], "heights_over_the_clean_slab's_highest_atom_but_H_ang": [1.44, 2.25, 1.73, 1.72, 3.75], "largest_move_of_a_slab_atom_but_H_ang": 0.32, "bader_charge_e": 0.49, "atoms'_Hirshfeld_moments_muB": [3.3, 2.8, 2.8, 2.8, 3.0], "moment_of_the_cell_muB": 14.0, "highest_filled_and_lowest_empty_level_on_the_mesh_from_the_vacuum_eV": [-3.77, -3.11], "binding_within_the_cluster_lifted_off_and_frozen_eV": 8.83, "binding_of_that_frozen_cluster_to_the_slab_eV": 8.13, "distance_to_its_periodic_image_ang": 5.7, "atoms_from_its_middle_ang": ["Fe -1.46 2.68 -0.74", "Fe -0.34 0.62 0.07", "Fe 1.65 -0.59 -0.44", "Fe -0.38 -1.72 -0.46", "Fe 0.53 -0.99 1.58"], "nearest_slab_atoms_ang": ["N -0.64 -2.14 -2.28", "N 2.10 -0.67 -2.28", "N -2.90 2.28 -2.12", "N -0.32 3.66 -2.12", "Al -1.90 3.53 -3.10", "Al -2.01 0.61 -2.11", "Al 0.58 1.99 -2.11", "Al 0.26 -3.74 -2.18", "Al 2.92 -2.31 -2.21", "Al 0.43 -0.85 -3.10", "N -0.44 0.78 -3.14", "Al 3.23 0.63 -2.98", "Al -2.34 -2.35 -2.98"]}}, "lone_adatom": {"binding_against_the_free_atom_eV": {"r²SCAN+rVV10": 2.73, "PBEsol": 2.96, "rev-vdW-DF2": 2.54}, "in_r²SCAN+rVV10": {"each_atom's_nearest_in_the_slab_ang": ["N 1.95"], "heights_over_the_clean_slab's_highest_atom_but_H_ang": [1.66], "largest_move_of_a_slab_atom_but_H_ang": 0.26, "bader_charge_e": 0.02, "atoms'_Hirshfeld_moments_muB": [3.8], "moment_of_the_cell_muB": 4.0, "highest_filled_and_lowest_empty_level_on_the_mesh_from_the_vacuum_eV": [-4.48, -2.86]}}, "free_atom's_unpaired_electrons": {"r²SCAN+rVV10": 4.0, "PBEsol": 4.0, "rev-vdW-DF2": 4.0, "HSE06+D3(BJ)": 4.0}, "bulk_metal_cohesive_energy_eV": {"r²SCAN+rVV10": 4.88, "PBEsol": 5.66, "rev-vdW-DF2": 5.03}, "clean_slab_in_r²SCAN+rVV10": {"band_edges_from_the_vacuum_on_a_2x2_mesh_through_Gamma_eV": [-5.83, -2.68]}, "other_runs": "Those of the lone adatom, the clean slab and the other references are in this pair's record of two atoms, and each smaller cluster's in its own.", "notes_on_the_results": {"doubts": ["The program questioned the state or energy of the flat cluster of 4 in HSE06+D3(BJ) (dispersion_reference_change) and the heaped cluster of 4 in HSE06+D3(BJ) (dispersion_reference_change)."]}, "run_times": ["relaxations with a learned potential, and not DFT, 5 runs (101 atoms): 1 to 19 s each on one shared H100.", "search for a cluster's structures on the learned potential PET-MAD-S v1.6.0 (101 atoms): 378 s on 8 vCPUs (Intel Xeon).", "search for a cluster's structures on the learned potential PET-OMat-S v1.0.0 (101 atoms): 723 s on 8 vCPUs (AMD EPYC).", "r²SCAN+rVV10 points of a first look at a cluster, in the DFT code, 9 runs (101 atoms): 11 to 21 s each on one H100.", "r²SCAN+rVV10 points of a first look at a cluster (first steps chosen on PET-MAD-S v1.6.0, corrected to them), in the DFT code, 6 runs (101 atoms): 20 to 32 s each on one H100.", "r²SCAN+rVV10 points of a first look at a cluster (first steps chosen on PET-OMat-S v1.0.0, corrected to them), in the DFT code, 6 runs (101 atoms): 17 to 24 s each on one H100.", "r²SCAN+rVV10 points that relax a cluster (first steps chosen on PET-OMat-S v1.0.0, corrected to them), in the DFT code, 2 runs (101 atoms): 19 to 20 s each on one H100.", "r²SCAN+rVV10 points that relax a cluster (first steps chosen on PET-MAD-S v1.6.0, corrected to them), in the DFT code, 3 runs (101 atoms): 30 to 70 s each on one H100.", "r²SCAN+rVV10 points that relax a cluster, in the DFT code, 3 runs (101 atoms): 22 to 45 s each on one H100.", "r²SCAN+rVV10 points that relax a cluster, with the search for lower states (first steps chosen on PET-OMat-S v1.0.0, corrected to them), in the DFT code (101 atoms): 50 s on one H100.", "r²SCAN+rVV10 points that relax a cluster, with the search for lower states, in the DFT code (101 atoms): 40 s on one H100.", "PBEsol points that relax a cluster, with the search for lower states (first steps chosen on PET-OMat-S v1.0.0, corrected to them), in the DFT code (101 atoms): 56 s on one H100.", "rev-vdW-DF2 points that relax a cluster, with the search for lower states (first steps chosen on PET-OMat-S v1.0.0, corrected to them), in the DFT code (101 atoms): 45 s on one H100.", "r²SCAN+rVV10 single points of a cluster lifted off its slab, with the search for lower states, in the DFT code, 2 runs (5 atoms): 26 s each on one H100.", "PBEsol points that relax a cluster, with the search for lower states, in the DFT code (101 atoms): 35 s on one H100.", "rev-vdW-DF2 points that relax a cluster, with the search for lower states, in the DFT code (101 atoms): 45 s on one H100."]}